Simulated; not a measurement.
{"series": "On bare CoO(100), MCl₃ converts the oxide: one Co atom leaves with Cl ligands, and the rest of the reagent stays", "what_changes": "the central atom M", "about": "These values are gathered from the members' own records, and the series may have further members that aren't given here. A pair of members is compared in the methods that have both. The methods disagree on it if two put it in opposite orders, each by more than any stated margin, and it's otherwise too close to tell if one is within that margin. Signs are counted likewise. A percentage is null where the mean size is within the margin. Agreement between methods doesn't show that they're right.", "quantities": [{"quantity": "the energy of the conversion, in eV", "methods_and_checks": ["A model of a step in thermal atomic layer etching. Materials and reagents are varied systematically, so this pair needn't be a known or workable etch. Each value is the energy of its equation's right side less the left, so a large positive one is a very unfavourable step. What isn't in square brackets is a gas. Each gas is the one written molecule, though some would condense or form dimers, as those of Al and Ga do strongly. A conversion counts from the free reagent and the bare surface, so it includes the binding of all that stays. The merely adsorbed reagent may lie far lower, so a negative value doesn't show that the oxide is etched. Plane-wave PAW DFT, with no zero-point terms. Learned potentials proposed the structures, r²SCAN+rVV10 converged them, and any other method is a single point on those. RPBE has no dispersion term, so can put a state that dispersion binds, as it does a large adsorbed molecule, far too high. This sort of step hasn't been checked against measurements on surfaces. With two or more ligands on the atom, one search alone can miss a far lower form. "], "members": [{"member": "Al", "note": "[surface] + AlCl₃ → [converted surface, 1 Cl] + CoCl₂. HSE06-D3(BJ) and rev-vdW-DF2 are less sure here.", "r²SCAN+rVV10": -1.05, "HSE06-D3(BJ)": -1.23, "rev-vdW-DF2": -1.21, "RPBE": -1.07}, {"member": "B", "note": "[surface] + BCl₃ → [converted surface, 1 Cl] + CoCl₂. HSE06-D3(BJ) and rev-vdW-DF2 are less sure here.", "r²SCAN+rVV10": -0.67, "HSE06-D3(BJ)": -0.55, "rev-vdW-DF2": -1.28, "RPBE": -1.34}], "agreement": {"margin": 0.03, "all methods but RPBE": {"on_each_member's_sign": {"agree": 2, "disagree": 0}, "on_each_pair's_order": {"agree": 0, "disagree": 1}}, "all methods": {"on_each_member's_sign": {"agree": 2, "disagree": 0}, "on_each_pair's_order": {"agree": 0, "disagree": 1}}, "HSE06-D3(BJ) against r²SCAN+rVV10": {"on_each_member's_sign": {"agree": 2, "disagree": 0}, "on_each_pair's_order": {"agree": 1, "disagree": 0}, "mean_difference": -0.03, "mean_absolute_difference_as_percent_of_the_mean_size": 17.4, "mean_absolute_difference_in_changes_between_members_as_percent_of_their_mean_size": 78.9}, "rev-vdW-DF2 against r²SCAN+rVV10": {"on_each_member's_sign": {"agree": 2, "disagree": 0}, "on_each_pair's_order": {"agree": 0, "disagree": 1}, "mean_difference": -0.385, "mean_absolute_difference_as_percent_of_the_mean_size": 44.8, "mean_absolute_difference_in_changes_between_members_as_percent_of_their_mean_size": 118.4}, "RPBE against r²SCAN+rVV10": {"on_each_member's_sign": {"agree": 2, "disagree": 0}, "on_each_pair's_order": {"agree": 0, "disagree": 1}, "mean_difference": -0.345, "mean_absolute_difference_as_percent_of_the_mean_size": 40.1, "mean_absolute_difference_in_changes_between_members_as_percent_of_their_mean_size": 171.1}}}]}